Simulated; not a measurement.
{"material": "amorphous Si₇₀Ta₃₀ oxynitride with 19% N", "family": "silicate, aluminate and oxynitride glasses", "design": {"Al": 0, "Mg": 0, "Sr": 0, "La": 0, "Y": 0, "Sc": 0, "Ta": 30, "Ti": 0, "nitrogen": 19}, "nominal_atomic_percent": {"Si": 23.62, "Ta": 10.12, "O": 53.67, "N": 12.59}, "method": "One small cell of this glass, which a learned potential quenched from the melt. r²SCAN in the DFT code relaxed the atoms without spin, in a cell whose volume the potential had set, and HSE06 was run on the result. A gap lies between a cell's highest filled and lowest empty levels at Γ, so tail and defect states count. The formation energy is from the elements' crystals and O₂ and N₂ molecules, with no correction. The quench is many orders of magnitude faster than any real melt's, and the glass has no hydrogen or pores, so a deposited film may be denser or lighter. This composition may crystallise, unmix or lose nitrogen when it is really melted.", "check_against_measurements": "None of these values has been checked against measurements.", "atoms_in_the_cell": {"N": 10, "O": 43, "Si": 19, "Ta": 8}, "shows_crystalline_order": false, "formation_energy_ev_per_atom": -2.509, "r2scan_gap_ev": 3.357, "hse06_gap_ev": 4.295, "relaxation": {"converged": true, "steps": 11, "energy_change_ev": -0.333, "largest_force_left_ev_per_angstrom": 0.039}, "structure_from_the_learned_potential": {"cubic_cell_side_angstrom": 10.596, "positions_angstrom": {"N": [[6.271, 10.056, 3.204], [1.752, 3.801, 2.669], [10.038, 2.568, 1.593], [5.999, 2.353, 1.946], [7.799, 6.553, 9.214], [0.832, 8.05, 5.389], [0.933, 5.621, 7.019], [1.199, 3.702, 10.393], [2.27, 6.287, 4.346], [1.539, 9.354, 8.052]], "O": [[7.535, 3.964, 8.227], [10.495, 2.429, 4.339], [2.88, 0.793, 9.271], [8.061, 0.71, 1.863], [5.192, 0.308, 8.167], [9.613, 6.453, 2.194], [7.435, 7.342, 1.642], [8.838, 8.994, 3.205], [7.056, 6.9, 6.675], [7.879, 4.678, 0.283], [5.657, 10.085, 0.036], [1.317, 0.977, 2.722], [2.999, 7.342, 6.846], [3.061, 4.674, 8.722], [9.827, 8.245, 0.192], [6.434, 4.877, 5.021], [8.824, 4.991, 6.236], [4.301, 4.696, 3.2], [5.192, 2.489, 4.829], [1.071, 8.015, 2.393], [3.582, 2.016, 6.984], [8.446, 0.703, 4.46], [2.011, 7.055, 9.314], [3.025, 1.086, 4.651], [5.539, 5.053, 9.581], [7.737, 3.911, 2.94], [1.79, 9.317, 0.087], [10.13, 3.717, 8.437], [10.436, 0.29, 6.042], [10.502, 6.028, 10.133], [8.926, 2.378, 6.491], [3.763, 0.378, 2.146], [8.411, 2.3, 10.198], [0.349, 0.761, 9.672], [4.713, 2.638, 9.257], [6.748, 8.891, 8.47], [8.114, 6.756, 4.33], [2.605, 9.297, 3.815], [2.001, 6.002, 1.114], [2.868, 3.725, 5.148], [3.682, 4.075, 0.624], [4.129, 8.628, 8.927], [9.125, 8.376, 7.492]], "Si": [[9.574, 1.495, 5.296], [2.132, 4.373, 1.077], [7.127, 4.984, 9.418], [3.667, 2.332, 5.42], [8.885, 3.772, 7.322], [1.725, 7.91, 3.856], [1.761, 6.618, 5.985], [2.757, 8.081, 8.261], [2.653, 0.249, 3.322], [4.083, 1.446, 8.395], [7.599, 5.847, 5.552], [7.918, 10.355, 3.229], [1.642, 10.38, 9.461], [2.751, 4.693, 3.826], [4.224, 4.113, 9.698], [5.447, 9.594, 9.084], [7.667, 7.682, 7.952], [0.613, 2.471, 2.854], [8.475, 7.417, 2.926]], "Ta": [[1.186, 5.164, 8.801], [7.996, 2.668, 1.464], [10.334, 2.471, 10.2], [0.081, 9.166, 6.743], [5.614, 0.395, 1.76], [8.771, 6.632, 0.366], [5.885, 3.705, 3.547], [1.021, 7.6, 0.54]]}}, "structure_relaxed_by_dft": {"cubic_cell_side_angstrom": 10.596, "positions_angstrom": {"N": [[6.29, 9.995, 3.192], [1.792, 3.788, 2.703], [10.057, 2.515, 1.614], [6.013, 2.278, 2.054], [7.748, 6.583, 9.065], [0.836, 8.033, 5.424], [0.933, 5.605, 7.06], [1.23, 3.62, 10.444], [2.299, 6.304, 4.384], [1.488, 9.333, 8.059]], "O": [[7.498, 3.946, 8.167], [10.506, 2.46, 4.351], [2.797, 0.749, 9.314], [8.066, 0.628, 1.808], [5.106, 0.292, 8.201], [9.881, 6.664, 1.99], [7.559, 7.276, 1.688], [8.908, 9.02, 3.204], [7.144, 7.004, 6.466], [7.799, 4.782, 0.202], [5.68, 10.0, 0.036], [1.341, 0.952, 2.812], [2.979, 7.312, 6.919], [2.999, 4.657, 8.718], [9.739, 8.249, 10.575], [6.557, 4.964, 4.884], [8.866, 4.996, 6.251], [4.319, 4.677, 3.231], [5.233, 2.587, 4.935], [1.176, 8.147, 2.451], [3.538, 2.043, 7.043], [8.438, 0.756, 4.397], [1.88, 7.035, 9.348], [3.105, 1.151, 4.664], [5.485, 5.051, 9.479], [7.779, 3.875, 2.892], [1.672, 9.266, 0.109], [10.103, 3.724, 8.458], [10.427, 0.301, 5.989], [10.429, 5.93, 10.194], [8.924, 2.384, 6.477], [3.759, 0.313, 2.181], [8.39, 2.373, 10.24], [0.257, 0.73, 9.653], [4.621, 2.609, 9.347], [6.641, 8.874, 8.343], [8.485, 6.662, 4.245], [2.666, 9.328, 3.998], [1.946, 5.994, 1.141], [2.869, 3.765, 5.205], [3.692, 4.16, 0.64], [4.062, 8.597, 8.986], [9.097, 8.464, 7.444]], "Si": [[9.562, 1.519, 5.267], [2.131, 4.372, 1.095], [7.082, 5.009, 9.322], [3.696, 2.387, 5.485], [8.878, 3.777, 7.317], [1.783, 7.951, 3.917], [1.766, 6.597, 6.033], [2.694, 8.051, 8.327], [2.692, 0.246, 3.398], [4.0, 1.425, 8.458], [7.748, 5.88, 5.448], [7.928, 10.334, 3.207], [1.545, 10.337, 9.502], [2.778, 4.694, 3.859], [4.179, 4.126, 9.696], [5.39, 9.564, 9.093], [7.646, 7.733, 7.819], [0.645, 2.454, 2.874], [8.697, 7.434, 2.865]], "Ta": [[1.138, 5.158, 8.834], [7.99, 2.569, 1.499], [10.329, 2.469, 10.223], [0.079, 9.201, 6.717], [5.594, 0.334, 1.776], [8.68, 6.647, 0.234], [5.91, 3.69, 3.555], [0.854, 7.544, 0.66]]}}, "run_times": ["a learned potential's quench at 7 K/ps in LAMMPS, 4 melts to a run, 4 runs (397 to 403 atoms): 3,800 to 3,847 s each on 4 vCPUs (AMD EPYC).", "a learned potential's quench of 6 small cells in LAMMPS (80 atoms): 171 s on 4 vCPUs (AMD EPYC).", "r²SCAN relaxation, 6 runs (80 atoms): 41 to 79 s each on 16 vCPUs (AMD EPYC, Intel Xeon).", "r²SCAN single point, 6 runs (80 atoms): 5 to 16 s each on 16 vCPUs (AMD EPYC, Intel Xeon).", "HSE06 single point, 6 runs (80 atoms): 14 to 25 s each on 16 vCPUs (AMD EPYC, Intel Xeon)."]}